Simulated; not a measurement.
{"series": "Adsorption of HfCl4 on fluorinated crystalline oxides", "what_changes": "the oxide", "about": "These values are gathered from the members' own records, and the series may have further members that aren't given here. A pair of members is compared in the methods that have both. The methods disagree on it if two put it in opposite orders, each by more than any stated margin, and it's otherwise too close to tell if one is within that margin. Signs are counted likewise. A percentage is null where the mean size is within the margin. Agreement between methods doesn't show that they're right.", "quantities": [{"quantity": "adsorption energy, in eV", "methods_and_checks": ["Plane-wave PAW DFT, with one adsorbate in a periodic slab's cell. A learned potential proposed the poses, r²SCAN+rVV10 relaxed the best, and the other functionals took its lowest structure, which they relaxed again on metals and left as it was elsewhere, so another form may be lower in them. Each value is for the lowest structure found in which the adsorbate stays whole, counted from the clean slab and the free adsorbate, and is negative for binding. A member that reacted in every start, or in effect in its lowest structure, is missing. Reactions weren't searched for and no barrier was calculated, so a member with no remark on a lower product may be only metastable too. Members can also differ in their cell, as each one's coverage shows, and unlike surfaces in their slab's thickness and in how fully they're ended."], "members": [{"member": "fluorinated MgO(111), with 13.1 bridging F per nm²", "note": "1.1 per nm²; no bond to the surface; its class is unchecked against measurements", "r²SCAN+rVV10": -0.38, "rev-vdW-DF2": -0.3, "RPBE-D3": -0.46, "HSE06-D3": -0.65, "ωB97M-V": -0.4}, {"member": "fluorinated α-Al₂O₃(0001), with 15.3 bridging F per nm²", "note": "0.7 per nm²; no bond to the surface; its class is unchecked against measurements", "r²SCAN+rVV10": -0.36, "rev-vdW-DF2": -0.3, "RPBE-D3": -0.39, "HSE06-D3": -0.54, "ωB97M-V": -0.39}, {"member": "α-cristobalite SiO₂(101) with 4.9 F per nm²", "note": "0.6 per nm²; Hf bonded to the surface's F at 2.56 Å; its class is unchecked against measurements", "r²SCAN+rVV10": -0.45, "rev-vdW-DF2": -0.31, "RPBE-D3": -0.3, "HSE06-D3": -0.5, "ωB97M-V": -0.47}, {"member": "fluorinated anatase TiO₂(101), with 5.2 terminal F and 5.2 bridging F per nm²", "note": "0.9 per nm²; Hf bonded to the surface's F at 2.37 Å; its class is unchecked against measurements", "r²SCAN+rVV10": -0.55, "rev-vdW-DF2": -0.35, "RPBE-D3": -0.36, "HSE06-D3": -0.68, "ωB97M-V": -0.57}, {"member": "fluorinated wurtzite ZnO(10-10), with 11.9 F per nm²", "note": "0.7 per nm²; Hf bonded to the surface's O at 2.08 Å, with 2 Zn–F bonds of the slab opened; counted from a metastable form of the clean slab; the search also met a lower product of a reaction, at -3.17 eV in r²SCAN+rVV10; its class is unchecked against measurements", "r²SCAN+rVV10": -2.5, "rev-vdW-DF2": -1.54, "RPBE-D3": -0.88, "HSE06-D3": -2.16, "ωB97M-V": -2.48}, {"member": "fluorinated β-Ga₂O₃(010), with 2.9 terminal F and 8.7 bridging F per nm²", "note": "0.7 per nm²; Hf bonded to the surface's F at 2.16 Å, with 1 Ga–F bond of the slab opened; counted from a metastable form of the clean slab; the search also met a lower product of a reaction, at -2.49 eV in r²SCAN+rVV10; its class is unchecked against measurements", "r²SCAN+rVV10": -2.27, "rev-vdW-DF2": -1.6, "RPBE-D3": -0.78, "HSE06-D3": -2.13, "ωB97M-V": -2.26}, {"member": "fluorinated rutile GeO₂(110), with 5.6 terminal F and 5.6 bridging F per nm²", "note": "0.9 per nm²; Hf bonded to the surface's F at 2.48 Å; its class is unchecked against measurements", "r²SCAN+rVV10": -0.57, "rev-vdW-DF2": -0.38, "RPBE-D3": -0.32, "HSE06-D3": -0.63, "ωB97M-V": -0.61}, {"member": "fluorinated bixbyite Y₂O₃(111), with 3.1 bridging F per nm²", "note": "0.5 per nm²; Hf bonded to the surface's O at 2.04 Å, with 1 Hf–Cl bond much stretched; its class is unchecked against measurements; its own record has a doubt", "r²SCAN+rVV10": -3.21, "rev-vdW-DF2": -2.62, "RPBE-D3": -2.17, "HSE06-D3": -3.42, "ωB97M-V": -3.37}, {"member": "fluorinated monoclinic ZrO₂(-111), with 18.0 F per nm²", "note": "0.8 per nm²; Cl bonded to the surface's Zr at 2.50 Å, with 1 Hf–Cl bond much stretched, with 2 Zr–F bonds of the slab opened; counted from a metastable form of the clean slab; its class is unchecked against measurements; its own record has a doubt", "r²SCAN+rVV10": -1.46, "rev-vdW-DF2": -1.1, "RPBE-D3": -0.78, "HSE06-D3": -1.69, "ωB97M-V": -1.58}, {"member": "fluorinated bixbyite In₂O₃(111), with 3.4 bridging F per nm²", "note": "0.6 per nm²; Hf bonded to the surface's F at 1.99 Å, with 1 In–O and 1 In–F bonds of the slab opened; its class is unchecked against measurements", "r²SCAN+rVV10": -2.79, "rev-vdW-DF2": -2.15, "RPBE-D3": -1.79, "HSE06-D3": -2.93, "ωB97M-V": -2.92}, {"member": "fluorinated rutile SnO₂(110), with 4.7 terminal F and 4.7 bridging F per nm²", "note": "0.8 per nm²; Hf bonded to the surface's F at 2.08 Å, with 1 Hf–Cl bond much stretched, with 1 Sn–F bond of the slab opened; its class is unchecked against measurements; its own record has a doubt", "r²SCAN+rVV10": -1.43, "rev-vdW-DF2": -1.05, "RPBE-D3": -0.76, "HSE06-D3": -1.44, "ωB97M-V": -1.5}, {"member": "fluorinated hexagonal La₂O₃(0001), with 15.0 F per nm²", "note": "0.8 per nm²; Hf bonded to the surface's F at 1.99 Å, with 3 La–F bonds of the slab opened; counted from a metastable form of the clean slab; its class is unchecked against measurements", "r²SCAN+rVV10": -2.13, "rev-vdW-DF2": -1.53, "RPBE-D3": -1.08, "HSE06-D3": -2.11, "ωB97M-V": -2.27}, {"member": "fluorinated monoclinic HfO₂(-111), with 18.3 F per nm²", "note": "0.8 per nm²; Cl bonded to the surface's Hf at 2.48 Å, with 1 Hf–Cl bond much stretched, with 3 Hf–F bonds of the slab opened; counted from a metastable form of the clean slab; its class is unchecked against measurements; its own record has a doubt", "r²SCAN+rVV10": -1.52, "rev-vdW-DF2": -1.1, "RPBE-D3": -0.78, "HSE06-D3": -1.71, "ωB97M-V": -1.63}], "agreement": {"margin": 0.05, "all methods": {"on_each_member's_sign": {"agree": 13, "disagree": 0}, "on_each_pair's_order": {"agree": 59, "disagree": 8, "too_close_to_tell": 11}}, "rev-vdW-DF2 against r²SCAN+rVV10": {"on_each_member's_sign": {"agree": 13, "disagree": 0}, "on_each_pair's_order": {"agree": 66, "disagree": 1, "too_close_to_tell": 11}, "mean_difference": 0.407, "mean_absolute_difference_as_percent_of_the_mean_size": 27.0, "mean_absolute_difference_in_changes_between_members_as_percent_of_their_mean_size": 27.2}, "RPBE-D3 against r²SCAN+rVV10": {"on_each_member's_sign": {"agree": 13, "disagree": 0}, "on_each_pair's_order": {"agree": 61, "disagree": 7, "too_close_to_tell": 10}, "mean_difference": 0.675, "mean_absolute_difference_as_percent_of_the_mean_size": 45.8, "mean_absolute_difference_in_changes_between_members_as_percent_of_their_mean_size": 55.8}, "HSE06-D3 against r²SCAN+rVV10": {"on_each_member's_sign": {"agree": 13, "disagree": 0}, "on_each_pair's_order": {"agree": 67, "disagree": 1, "too_close_to_tell": 10}, "mean_difference": -0.0746, "mean_absolute_difference_as_percent_of_the_mean_size": 10.0, "mean_absolute_difference_in_changes_between_members_as_percent_of_their_mean_size": 16.0}, "ωB97M-V against r²SCAN+rVV10": {"on_each_member's_sign": {"agree": 13, "disagree": 0}, "on_each_pair's_order": {"agree": 73, "disagree": 0, "too_close_to_tell": 5}, "mean_difference": -0.0638, "mean_absolute_difference_as_percent_of_the_mean_size": 4.5, "mean_absolute_difference_in_changes_between_members_as_percent_of_their_mean_size": 6.1}}}]}